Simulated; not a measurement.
{"formula": "KNa3TcO5", "space_group": "C2/m", "property": "magnetic ground state among collinear orders", "method": {"name": "r²SCAN", "program": "dft", "known_error": "On insulators without a U in our tests, it told rightly whether a magnet has a net moment or is an antiferromagnet in 124 of 135, missed measured ordered moments by 0.4 μB on average, and gave an order to 9 of 22 that really have none. Its competing phases and elements may have used any of our builds. Put on one zero, their energies agreed within 0.13 meV per atom in nine of ten, but about one magnetic run in fifty ended in another state."}, "notes": ["The moments are spins alone, and a site's is that within a sphere whose radius is about 0.4 of its atom's shortest bond. That holds only a third to three quarters of a 4d or 5d ion's spin.", "A label such as O1 counts that element's sites, in the structure's order."], "caution": "Some of these results are doubtful; see the notes after them.", "structure": {"cell": {"a": 8.924, "b": 7.449, "c": 8.945, "beta": 103.99}, "sites": [["K", "4g", 0, 0.2491, 0], ["Na", "4i", 0.3129, 0, 0.2343], ["Na", "8j", 0.0967, 0.2432, 0.3864], ["Tc", "4i", 0.1936, 0, 0.7656], ["O", "4i", 0.023, 0, 0.2391], ["O", "4i", 0.2474, 0, 0.969], ["O", "4i", 0.4048, 0, 0.7498], ["O", "8j", 0.1649, 0.2135, 0.6572]], "relaxed_in": "r²SCAN", "starting_structure": "a guess, made by putting other elements into another crystal's structure, and relaxing or resizing it with learned potentials"}, "values": {"magnetic_order": "antiferromagnetic", "kind_of_order_is_decided_in_this_method": true, "net_moment_μB_per_formula_unit": 0.0, "site_moments_μB": {"Tc": [0.44, -0.44], "O1": [0.08, -0.08], "O2": [0.03, -0.03], "O3": [0.08, -0.08], "O4": [0.03, -0.03]}, "list_of_orders": [{"order": "the ground state's order (spins opposed in all of the Tc–Tc pairs at 5.16 Å, none at 5.52 Å and all at 5.81 Å)", "energy_meV_per_magnetic_atom": -4.2}, {"order": "spins opposed in all of the Tc–Tc pairs at 5.16 Å, all at 5.52 Å and all at 5.81 Å", "energy_meV_per_magnetic_atom": -4.1}, {"order": "spins opposed in none of the Tc–Tc pairs at 5.16 Å, none at 5.52 Å and all at 5.81 Å", "energy_meV_per_magnetic_atom": -4.1}, {"order": "spins opposed in none of the Tc–Tc pairs at 5.16 Å, all at 5.52 Å and all at 5.81 Å", "energy_meV_per_magnetic_atom": -4.0}, {"order": "parallel spins", "energy_meV_per_magnetic_atom": 0}]}, "ground_state": {"method": "r²SCAN", "program": "dft", "energy_above_hull_meV_per_atom": 0}, "notes_on_the_results": {"notes": ["By their coarse meshes of k-points, the list's energies can be several meV off.", "Spins are opposed in all of the Tc–Tc pairs at 5.16 Å and in none at 5.52 Å. The spins form alternating (011) layers, 2.8 Å apart.", "This is the lowest state found from 13 collinear starts. The list's distances and energies, per Tc, are from rougher runs with fewer k-points, on the structure relaxed from parallel spins. With the full k-points, and relaxed only where that promised a gain, this state lies 4.2 meV per Tc below parallel spins. Relaxing this order promised next to no gain, so its structure is the one to which the parallel start relaxed. The list leaves out further states, from −2.1 up. In the list, the state at 0 is a metal.", "Without a U, the gap in r²SCAN of a compound with moments on an open d shell can be several times too narrow."]}}